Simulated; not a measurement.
{"property": "segregation of a dopant, solute or vacancy to a planar fault", "host": "InP", "host_structure": "zinc-blende", "fault": "coherent twin boundary on (1 1 1)", "guest": "Ca on a site of In, at a charge of −1", "series": ["Guests on sites of In at the coherent twin boundary on (1 1 1) in zinc-blende InP"], "definition": "A segregation energy is that of the cell with the guest at a site, less that with it at the reference, 8.2 Å from the fault's middle. A negative one means that the fault binds the guest. The twin is a rotated one, which keeps the crystal's polarity. The cell has a uniform background of opposite charge, and no free carriers. The record is for this charge alone, which needn't be the stable one. The fault is polar: in r²SCAN an electron's potential energy steps by +0.015 eV across it, as the height rises towards the cation face. So a negative guest lies 0.015 eV higher anywhere above the fault, until free carriers screen the step. Its energies are shifted to count from the crystal on the other side, with the repeated cell's own field taken out. Every method takes r²SCAN's step, so they agree more than they otherwise would. ", "method": "r²SCAN in VASP 6.6.1, with plane waves and PAW, in a fixed periodic cell of 240 sites, in which the faults lie 17 Å apart and the guest 14.6 Å from its images. The learned potential PET-MAD, which knows no charge, relaxed 20 starts, with the guest or its neighbours pushed off each site. r²SCAN relaxed every atom, from each ideal site, shaken and without symmetry. It took the PAW files P, In and Ca_sv, and our own optimiser moved the atoms. Any Bader charges are critic2's, on VASP's grid, and any moments are within the PAW spheres. The plane waves had a cutoff of 350 eV, with Gaussian smearing of 0.01 eV, and energies are taken to zero width. The k-mesh was 2×2×1, shifted off Γ. Each final structure was run with and without spin, unless it had closed shells and a gap of over 0.4 eV, and the lower state kept. HSE06 and PBEsol repeated the main sites as single points on r²SCAN's structures, at 350 and 350 eV. The structures were scaled by 0.998 for PBEsol, which brings the pure host to that functional's own volume. HSE06 began from r²SCAN's spin, at the one k-point (¼, ¼, ¼) and with a coarser grid for the orbitals, and its energies add r²SCAN's change from those to its own mesh and grid. There is no spin–orbit coupling, and no vibration or temperature. Neighbours are listed out to 3.14 Å, or to 1.22 times the nearest one's distance if that is more. The clean fault's and the perfect crystal's values are from smaller cells, with their own meshes and cutoffs. VASP's warning BRMIX is harmless where it comes from starting a charged cell with neutral atoms' densities.", "known_errors": "No segregation energy has been checked against a measurement. Wider or longer cells moved ten guests' energies by 0.003 eV (3%) on average, and at most by 0.019. A search with about three times the starts, and harder shakes, changed one of 32 cases drawn at random by over 0.01 eV: an interstitial H, by 0.08. None of those guests had a lone pair. Any checks and tests that are quoted were made in another program, our DFT code, on like cells. On 33 cases in semiconductors, the two programs' segregation energies differed on average by 0.005 eV (2%) in r²SCAN and 0.004 (2%) in HSE06, and at most by 0.04 of 1.5 eV.", "segregation_energy_on_the_site_nearest_the_fault's_middle_eV": {"r2SCAN": -0.034, "HSE06": -0.032, "PBEsol": -0.035}, "agreement": "The methods agree on the sign. They span 0.003, or 9% of their mean size.", "sites": [{"height_ang": -1.29, "segregation_energy_eV": {"r2SCAN": -0.034, "HSE06": -0.032, "PBEsol": -0.035}, "r2SCAN": {"without_the_guest": {"stacking": "hexagonal", "neighbours_ang": "3 P at 2.576, 1 P at 2.582"}, "neighbours_ang": "4 P at 2.733", "move_off_the_site_ang": 0.03, "bader_charge_e": 1.4, "gap_on_a_mesh_that_misses_the_band_edges_eV": 1.59}}, {"height_ang": 2.15, "segregation_energy_eV": {"r2SCAN": -0.031, "HSE06": -0.028, "PBEsol": -0.025}, "r2SCAN": {"without_the_guest": {"stacking": "cubic", "neighbours_ang": "4 P at 2.574"}, "neighbours_ang": "3 P at 2.733, 1 P at 2.748", "move_off_the_site_ang": 0.04, "bader_charge_e": 1.4, "gap_on_a_mesh_that_misses_the_band_edges_eV": 1.57}}, {"height_ang": -4.73, "segregation_energy_eV": {"r2SCAN": -0.003}, "r2SCAN": {"without_the_guest": {"stacking": "cubic", "neighbours_ang": "4 P at 2.575"}, "neighbours_ang": "4 P at 2.731", "move_off_the_site_ang": 0.01, "bader_charge_e": 1.4, "gap_on_a_mesh_that_misses_the_band_edges_eV": 1.59}}, {"height_ang": 5.58, "segregation_energy_eV": {"r2SCAN": 0.015}, "r2SCAN": {"without_the_guest": {"stacking": "cubic", "neighbours_ang": "4 P at 2.575"}, "neighbours_ang": "3 P at 2.729, 1 P at 2.735", "move_off_the_site_ang": 0.01, "bader_charge_e": 1.4, "gap_on_a_mesh_that_misses_the_band_edges_eV": 1.59}}, {"height_ang": -8.16, "role": "the reference", "stands_at_eV": 0.0, "r2SCAN": {"without_the_guest": {"stacking": "cubic", "neighbours_ang": "4 P at 2.575"}, "neighbours_ang": "3 P at 2.731, 1 P at 2.735", "move_off_the_site_ang": 0.02, "bader_charge_e": 1.4, "gap_on_a_mesh_that_misses_the_band_edges_eV": 1.59}}], "clean_fault_r2SCAN": {"energy_mJ_per_m2": 8.3, "expansion_along_the_normal_ang": 0.007, "volume_for_each_site_ang3": 26.29}, "perfect_crystal_r2SCAN": {"space_group": "F-43m (216)", "unstrained_cell_to_which_the_indices_refer": {"a_ang": 5.946, "b_ang": 5.946, "c_ang": 5.946, "alpha": 90.0, "beta": 90.0, "gamma": 90.0}, "bulk_modulus_at_fixed_shape_and_sites_GPa": 70, "unstrained_gap_on_its_own_denser_mesh_eV": 0.94}, "structures_r2SCAN": {"about": "The atoms are those nearest the guest, in Å from it, with z along the fault's normal.", "cell_ang": [[12.614, -7.283, 0.0], [0.0, 14.566, 0.0], [0.0, 0.0, 34.347]], "at_a_height_of_-1.29_ang": ["Ca 0.000 0.000 0.000", "P 2.220 1.282 -0.945", "P 0.001 0.000 2.733", "P -0.001 -2.564 -0.946", "P -2.221 1.282 -0.946", "In -2.100 1.213 3.458", "In 2.101 1.212 3.459", "In 0.001 -2.426 3.459", "In 2.147 3.647 -0.049", "In 4.232 0.036 -0.049", "In 2.085 -3.683 -0.050", "In -4.232 0.034 -0.050", "In -2.146 3.647 -0.051", "In -2.086 -3.683 -0.050", "In 2.141 1.236 -3.473", "In -0.001 -2.475 -3.474", "In -2.143 1.236 -3.474"], "at_the_reference": ["Ca 0.000 0.000 0.000", "P 2.223 1.284 -0.930", "P 0.000 -2.567 -0.930", "P -2.224 1.284 -0.930", "P 0.000 -0.001 2.735", "In 0.000 2.422 3.464", "In -2.098 -1.212 3.465", "In 2.098 -1.212 3.465", "In 2.142 3.649 -0.036", "In 4.231 0.030 -0.036", "In -2.089 -3.679 -0.036", "In 2.090 -3.679 -0.036", "In -4.231 0.030 -0.035", "In -2.141 3.649 -0.036", "In -2.142 1.237 -3.458", "In 0.001 -2.474 -3.458", "In 2.143 1.237 -3.458"]}, "run_times": ["r²SCAN relaxation of the perfect crystal, in VASP (2 atoms): 128 s on 16 vCPUs (AMD EPYC).", "r²SCAN relaxation of a fault, with single points of it and of the perfect crystal, in VASP, 2 runs (20 to 40 atoms): 197 to 671 s each on 32 vCPUs (AMD EPYC).", "a search of a guest's sites and forms on the learned potential PET-MAD (240 atoms): 116 s on 16 vCPUs (AMD EPYC).", "r²SCAN runs of the wide cell without a guest, in VASP, 2 runs (240 atoms): 881 to 3,933 s each on 32 vCPUs (AMD EPYC).", "r²SCAN relaxation and single point of a guest at one site, in VASP, 5 runs (240 atoms): 1,708 to 2,809 s each on 32 vCPUs (AMD EPYC, Intel Xeon).", "HSE06 single points on r²SCAN's structures, in VASP, 3 runs (240 atoms): 5,111 to 6,632 s each on 32 vCPUs (AMD EPYC).", "PBEsol search for the perfect crystal's volume, in VASP (2 atoms): 20 s on 16 vCPUs (AMD EPYC).", "PBEsol single points on r²SCAN's structures, in VASP, 3 runs (240 atoms): 467 to 902 s each on 32 vCPUs (AMD EPYC)."]}